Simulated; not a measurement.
{"material": "P-43m Cu₃TaSe₄(110) on P6₃/mmc WS₂(0001)", "family": "junctions of semiconductors and insulators", "design": {"substrate": "WS2", "film": "Cu3TaSe4", "fit": 1}, "method": "One abrupt interface between two stoichiometric slabs in vacuum, at 0 K, with the film strained to the substrate. Indices are on the axes of each space group's standard setting. Each crystal was relaxed beforehand in r²SCAN+rVV10 in VASP. The learned potential PET-MAD ranked its faces and endings, and with D3 chose the arrangement, and but for magnetic metals and some other magnets set the film's thinning and inner displacements and each slab's far face, which DFT holds as they are. r²SCAN+rVV10 in our DFT code (PAW, 480 eV, dipole correction) relaxed up to 6 Å on each side of the interface, and the same atoms of each slab alone, for up to three pairs of endings. The values are those of the pair with the highest work of separation less the cost of its two cuts, which is the potential's less what the bare slabs gain in DFT. Band edges are those of the unstrained bulk crystals in HSE06, plus any spin–orbit shift from r²SCAN in VASP, lined up by the atoms' potentials in each slab's middle, and followed to the interface along any field there.", "check_against_measurements": {"summary": "The valence offsets were compared with published measurements on 103 pairs, whatever face was measured, and the conduction offsets on 40, many of them derived from measured gaps. They were 0.91 and 0.93 eV off (root mean square). Half of the valence offsets were within 0.38 eV, but 19 missed by over 1 eV, and the worst by 3.9 eV. Sorted afterwards, those with a face that is said to be made neutral by a partly filled plane, or with a warning of a field, did no better than predicting no change, and those with a gap of over 6 eV were about 1.2 eV off. The work and the dipole are unchecked. About a fifth of the library was added after this comparison: most of its magnets, ordered alloys and semimetals, every crystal of over 24 atoms, and those with Pr, Nd or a noble gas.", "properties": {"valence offset": {"bar": "missed, with a mean error in a change of 0.92 eV, against a bar of 0.35 and 1.76 for predicting no change", "least_change_taken_as_resolved": "0.95 eV"}, "conduction offset": {"bar": "missed, with a mean error in a change of 0.70 eV, against a bar of 0.35 and 1.42 for predicting no change", "least_change_taken_as_resolved": "0.95 eV"}}}, "warnings": ["Nothing tests how far the two crystals would react in time, or whether this interface could be grown. Other faces, endings or oxygen contents can give very different values."], "caution": "Some of these results are doubtful; see the notes after them.", "substrate": {"formula": "WS2", "space_group": "P6_3/mmc", "lattice_lengths_A": [3.167, 3.167, 12.419], "face": "(0001)", "cells_in_the_ending": 1, "outer_planes_before_relaxing": "S, W at 1.6 Å", "on_the_relaxed_bare_face": "each element's outermost atom lies at a depth of 0.0 Å for S and 1.6 Å for W", "hse06_gap_eV": 1.5, "r2scan_rvv10_gap_without_spin_orbit_coupling_eV": 1.11, "spin_orbit_coupling_included": true, "bare_ionisation_energy_eV": 5.46, "bare_electron_affinity_eV": 3.95}, "film": {"formula": "Cu3TaSe4", "space_group": "P-43m", "lattice_lengths_A": [5.619, 5.619, 5.619], "face": "(110)", "cells_in_the_ending": 1, "outer_planes_before_relaxing": "CuSe, CuTaSe₂ at 2.0 Å (the cut goes through a plane of Cu₂Se₂, and leaves it partly filled, with CuSe)", "on_the_relaxed_bare_face": "each element's outermost atom lies at a depth of 0.0 Å for Se, 0.4 Å for Cu and 2.0 Å for Ta", "note": "The lattice lengths are the unstrained crystal's, and the bare levels the strained film's.", "hse06_gap_eV": 2.39, "r2scan_rvv10_gap_without_spin_orbit_coupling_eV": 1.74, "spin_orbit_coupling_included": true, "bare_ionisation_energy_eV": 5.32, "bare_electron_affinity_eV": 2.92}, "fit": "2 cells of Cu₃TaSe₄(110) on 10 of WS₂(0001), with [001] along [1-100], in 86.9 Å² and 200 atoms; the film is strained by −0.4% and −2.4% in the plane and +1.0% along its normal", "values": {"valence_offset_eV": 0.54, "conduction_offset_eV": 1.43, "work_of_separation_J_per_m2": 0.35, "shortest_distance_across_A": 2.22, "interface_dipole_eV": 0.4, "alignment": "staggered (type II), with the lower conduction edge in WS₂ and the higher valence edge in Cu₃TaSe₄"}, "standard_errors": {}, "definitions": {"valence_offset_eV": "The film's valence edge less the substrate's.", "conduction_offset_eV": "The film's conduction edge less the substrate's.", "work_of_separation_J_per_m2": "The energy to part the interface into two relaxed slabs, with the film still strained.", "shortest_distance_across_A": "The shortest distance between an atom of the substrate and one of the film.", "interface_dipole_eV": "How far joining raises the film's levels against the substrate's, from where a common vacuum level puts them."}, "search": ["the learned potential PET-MAD, with D3's dispersion, relaxed 32 placings, and has a work of separation of 0.48 J/m² for this one", "WS₂ ends, before relaxing and in one cell of its face, in S, W at 1.6 Å", "Cu₃TaSe₄ ends, before relaxing and in one cell of its face, in CuSe, CuTaSe₂ at 2.0 Å (the cut goes through a plane of Cu₂Se₂, and leaves it partly filled, with CuSe)"], "other_endings": [], "bonding": "shortest distance across 2.22 Å (Cu–S, the film's atom first); contacts within 1.17 times their covalent radii and 0.7 Å of both atoms' shortest: Cu–S 2.3 per nm² at 2.22–2.36 Å", "structure": {"cell_A": [[0.0, 5.486, 0.0], [-15.837, 0.0, 0.0], [0.0, 0.0, 57.6]], "symbols": "S W S S W S S W S S W S S W S S W S S W S S W S S W S S W S S W S S W S S W S S W S S W S S W S S W S S W S S W S S W S S W S S W S S W S S W S S W S S W S S W S S W S S W S S W S S W S S W S S W S S W S S W S S W S S W S S W S S W S S W S Se Cu Cu Ta Se Se Se Cu Cu Se Cu Ta Se Se Se Cu Cu Se Cu Ta Se Se Se Cu Cu Se Cu Ta Se Se Se Cu Cu Se Cu Ta Se Se Cu Se Se Cu Cu Ta Se Se Se Cu Cu Se Cu Ta Se Se Se Cu Cu Se Cu Ta Se Se Se Cu Cu Se Cu Ta Se Se Se Cu Cu Se Cu Ta Se Se Cu Se", "substrate_atoms": 120, "positions_from_the_learned_potential_A": [[-11.08, 0.91, 6.68], [-12.67, 1.83, 8.24], [-11.09, 0.91, 9.8], [-12.67, 1.83, 12.86], [-11.09, 0.91, 14.42], [-12.67, 1.83, 15.98], [-11.09, 0.91, 19.07], [-12.67, 1.83, 20.63], [-11.09, 0.91, 22.19], [-12.68, 1.84, 25.22], [-11.09, 0.92, 26.78], [-12.66, 1.84, 28.36], [-12.67, 3.66, 6.68], [-14.25, 4.57, 8.24], [-12.67, 3.66, 9.8], [-14.25, 4.57, 12.86], [-12.67, 3.66, 14.42], [-14.25, 4.57, 15.98], [-12.67, 3.66, 19.07], [-14.25, 4.57, 20.63], [-12.67, 3.66, 22.19], [-14.27, 4.57, 25.26], [-12.66, 3.66, 26.8], [-14.23, 4.59, 28.37], [-7.92, 0.91, 6.68], [-9.5, 1.83, 8.24], [-7.92, 0.91, 9.8], [-9.5, 1.83, 12.86], [-7.92, 0.91, 14.42], [-9.5, 1.83, 15.98], [-7.92, 0.91, 19.07], [-9.5, 1.83, 20.63], [-7.92, 0.91, 22.19], [-9.51, 1.84, 25.21], [-7.93, 0.93, 26.77], [-9.51, 1.84, 28.34], [-9.5, 3.66, 6.68], [-11.09, 4.57, 8.24], [-9.5, 3.66, 9.8], [-11.09, 4.57, 12.86], [-9.5, 3.66, 14.42], [-11.09, 4.57, 15.98], [-9.5, 3.66, 19.07], [-11.09, 4.57, 20.63], [-9.5, 3.66, 22.19], [-11.1, 4.58, 25.22], [-9.51, 3.66, 26.77], [-11.08, 4.58, 28.35], [-4.75, 0.91, 6.68], [-6.34, 1.83, 8.24], [-4.75, 0.91, 9.8], [-6.33, 1.83, 12.86], [-4.75, 0.91, 14.42], [-6.33, 1.83, 15.98], [-4.75, 0.91, 19.07], [-6.33, 1.83, 20.63], [-4.75, 0.91, 22.19], [-6.31, 1.84, 25.24], [-4.75, 0.92, 26.84], [-6.36, 1.82, 28.35], [-6.33, 3.66, 6.68], [-7.92, 4.57, 8.24], [-6.33, 3.66, 9.8], [-7.92, 4.57, 12.86], [-6.33, 3.66, 14.42], [-7.92, 4.57, 15.98], [-6.33, 3.66, 19.07], [-7.92, 4.57, 20.63], [-6.33, 3.66, 22.19], [-7.91, 4.57, 25.22], [-6.35, 3.66, 26.81], [-7.95, 4.6, 28.32], [-1.58, 0.91, 6.68], [-3.17, 1.83, 8.24], [-1.58, 0.91, 9.8], [-3.17, 1.83, 12.86], [-1.58, 0.91, 14.42], [-3.17, 1.83, 15.98], [-1.58, 0.91, 19.07], [-3.17, 1.83, 20.63], [-1.58, 0.91, 22.19], [-3.18, 1.84, 25.29], [-1.6, 0.91, 26.83], [-3.17, 1.82, 28.42], [-3.17, 3.66, 6.68], [-4.75, 4.57, 8.24], [-3.17, 3.66, 9.8], [-4.75, 4.57, 12.86], [-3.17, 3.66, 14.42], [-4.75, 4.57, 15.98], [-3.17, 3.66, 19.07], [-4.75, 4.57, 20.63], [-3.17, 3.66, 22.19], [-4.74, 4.57, 25.29], [-3.18, 3.66, 26.87], [-4.82, 4.58, 28.45], [-14.25, 0.91, 6.68], [-0.0, 1.83, 8.24], [-14.25, 0.91, 9.8], [-0.0, 1.83, 12.86], [-14.25, 0.91, 14.42], [-0.0, 1.83, 15.98], [-14.25, 0.91, 19.07], [-0.0, 1.83, 20.63], [-14.25, 0.91, 22.19], [-0.02, 1.83, 25.25], [-14.25, 0.93, 26.79], [-15.82, 1.81, 28.35], [-15.84, 3.66, 6.68], [-1.58, 4.57, 8.24], [-15.84, 3.66, 9.8], [-1.58, 4.57, 12.86], [-0.0, 3.66, 14.42], [-1.58, 4.57, 15.98], [-0.0, 3.66, 19.07], [-1.58, 4.57, 20.63], [-0.0, 3.66, 22.19], [-1.61, 4.56, 25.28], [-0.01, 3.66, 26.83], [-1.58, 4.58, 28.4], [-15.27, 3.26, 50.92], [-13.36, 4.45, 50.43], [-15.41, 1.94, 48.89], [-15.45, 4.69, 48.92], [-13.37, 0.6, 48.79], [-1.58, 0.59, 48.93], [-3.55, 3.3, 46.88], [-1.6, 4.76, 46.9], [-13.48, 4.66, 46.84], [-15.47, 3.31, 46.89], [-3.56, 1.95, 44.87], [-3.55, 4.69, 44.86], [-1.55, 0.59, 44.87], [-13.48, 0.6, 44.87], [-15.43, 3.3, 42.87], [-13.45, 4.7, 42.86], [-1.57, 4.7, 42.86], [-3.55, 3.3, 42.85], [-15.44, 1.95, 40.85], [-15.43, 4.69, 40.85], [-13.42, 0.59, 40.85], [-1.6, 0.6, 40.85], [-3.55, 3.3, 38.85], [-1.57, 4.7, 38.85], [-13.45, 4.7, 38.84], [-15.43, 3.3, 38.84], [-3.56, 1.95, 36.84], [-3.55, 4.69, 36.84], [-1.55, 0.59, 36.84], [-13.48, 0.6, 36.84], [-15.34, 3.28, 34.96], [-13.4, 4.74, 34.74], [-1.53, 4.6, 34.98], [-3.54, 3.28, 34.84], [-15.45, 1.86, 33.0], [-15.6, 4.63, 32.93], [-13.52, 0.43, 32.52], [-1.66, 0.59, 33.09], [-14.31, 4.68, 30.58], [-0.24, 3.17, 31.1], [-7.35, 3.26, 50.92], [-5.44, 4.45, 50.43], [-7.49, 1.94, 48.89], [-7.53, 4.69, 48.92], [-5.45, 0.6, 48.79], [-9.5, 0.59, 48.93], [-11.47, 3.3, 46.88], [-9.52, 4.76, 46.9], [-5.56, 4.66, 46.84], [-7.55, 3.31, 46.89], [-11.48, 1.95, 44.87], [-11.47, 4.69, 44.86], [-9.47, 0.59, 44.87], [-5.56, 0.6, 44.87], [-7.51, 3.3, 42.87], [-5.53, 4.7, 42.86], [-9.49, 4.7, 42.86], [-11.47, 3.3, 42.85], [-7.52, 1.95, 40.85], [-7.51, 4.69, 40.85], [-5.51, 0.59, 40.85], [-9.52, 0.6, 40.85], [-11.47, 3.3, 38.85], [-9.49, 4.7, 38.85], [-5.53, 4.7, 38.84], [-7.51, 3.3, 38.84], [-11.48, 1.95, 36.84], [-11.47, 4.69, 36.84], [-9.47, 0.59, 36.84], [-5.56, 0.6, 36.84], [-7.44, 3.31, 34.88], [-5.47, 4.74, 34.78], [-9.44, 4.7, 34.85], [-11.44, 3.31, 34.82], [-7.4, 1.84, 32.98], [-7.49, 4.61, 32.8], [-5.41, 0.46, 32.63], [-9.43, 0.54, 32.85], [-5.72, 4.61, 30.62], [-7.57, 3.1, 30.94]], "relaxed_positions_A": [[-11.08, 0.91, 6.68], [-12.67, 1.83, 8.24], [-11.09, 0.91, 9.8], [-12.67, 1.83, 12.86], [-11.09, 0.91, 14.42], [-12.67, 1.83, 15.98], [-11.09, 0.91, 19.07], [-12.67, 1.83, 20.63], [-11.09, 0.91, 22.19], [-12.68, 1.84, 25.23], [-11.09, 0.92, 26.79], [-12.66, 1.83, 28.37], [-12.67, 3.66, 6.68], [-14.25, 4.57, 8.24], [-12.67, 3.66, 9.8], [-14.25, 4.57, 12.86], [-12.67, 3.66, 14.42], [-14.25, 4.57, 15.98], [-12.67, 3.66, 19.07], [-14.25, 4.57, 20.63], [-12.67, 3.66, 22.19], [-14.28, 4.57, 25.27], [-12.66, 3.66, 26.8], [-14.22, 4.59, 28.39], [-7.92, 0.91, 6.68], [-9.5, 1.83, 8.24], [-7.92, 0.91, 9.8], [-9.5, 1.83, 12.86], [-7.92, 0.91, 14.42], [-9.5, 1.83, 15.98], [-7.92, 0.91, 19.07], [-9.5, 1.83, 20.63], [-7.92, 0.91, 22.19], [-9.51, 1.84, 25.21], [-7.93, 0.93, 26.77], [-9.51, 1.84, 28.35], [-9.5, 3.66, 6.68], [-11.09, 4.57, 8.24], [-9.5, 3.66, 9.8], [-11.09, 4.57, 12.86], [-9.5, 3.66, 14.42], [-11.09, 4.57, 15.98], [-9.5, 3.66, 19.07], [-11.09, 4.57, 20.63], [-9.5, 3.66, 22.19], [-11.1, 4.58, 25.22], [-9.51, 3.67, 26.78], [-11.08, 4.58, 28.36], [-4.75, 0.91, 6.68], [-6.34, 1.83, 8.24], [-4.75, 0.91, 9.8], [-6.33, 1.83, 12.86], [-4.75, 0.91, 14.42], [-6.33, 1.83, 15.98], [-4.75, 0.91, 19.07], [-6.33, 1.83, 20.63], [-4.75, 0.91, 22.19], [-6.31, 1.84, 25.25], [-4.76, 0.92, 26.86], [-6.37, 1.82, 28.36], [-6.33, 3.66, 6.68], [-7.92, 4.57, 8.24], [-6.33, 3.66, 9.8], [-7.92, 4.57, 12.86], [-6.33, 3.66, 14.42], [-7.92, 4.57, 15.98], [-6.33, 3.66, 19.07], [-7.92, 4.57, 20.63], [-6.33, 3.66, 22.19], [-7.91, 4.57, 25.22], [-6.36, 3.66, 26.83], [-7.96, 4.61, 28.33], [-1.58, 0.91, 6.68], [-3.17, 1.83, 8.24], [-1.58, 0.91, 9.8], [-3.17, 1.83, 12.86], [-1.58, 0.91, 14.42], [-3.17, 1.83, 15.98], [-1.58, 0.91, 19.07], [-3.17, 1.83, 20.63], [-1.58, 0.91, 22.19], [-3.18, 1.85, 25.31], [-1.6, 0.91, 26.85], [-3.17, 1.82, 28.44], [-3.17, 3.66, 6.68], [-4.75, 4.57, 8.24], [-3.17, 3.66, 9.8], [-4.75, 4.57, 12.86], [-3.17, 3.66, 14.42], [-4.75, 4.57, 15.98], [-3.17, 3.66, 19.07], [-4.75, 4.57, 20.63], [-3.17, 3.66, 22.19], [-4.74, 4.57, 25.31], [-3.18, 3.66, 26.9], [-4.82, 4.58, 28.48], [-14.25, 0.91, 6.68], [-0.0, 1.83, 8.24], [-14.25, 0.91, 9.8], [0.0, 1.83, 12.86], [-14.25, 0.91, 14.42], [0.0, 1.83, 15.98], [-14.25, 0.91, 19.07], [0.0, 1.83, 20.63], [-14.25, 0.91, 22.19], [-0.03, 1.84, 25.27], [-14.25, 0.93, 26.8], [-15.82, 1.81, 28.37], [-15.84, 3.66, 6.68], [-1.58, 4.57, 8.24], [-15.84, 3.66, 9.8], [-1.58, 4.57, 12.86], [0.0, 3.66, 14.42], [-1.58, 4.57, 15.98], [0.0, 3.66, 19.07], [-1.58, 4.57, 20.63], [0.0, 3.66, 22.19], [-1.61, 4.56, 25.3], [-0.01, 3.66, 26.85], [-1.58, 4.58, 28.43], [-15.27, 3.24, 50.94], [-13.36, 4.43, 50.46], [-15.41, 1.92, 48.91], [-15.45, 4.67, 48.94], [-13.37, 0.58, 48.82], [-1.58, 0.57, 48.95], [-3.55, 3.28, 46.9], [-1.6, 4.73, 46.92], [-13.47, 4.64, 46.86], [-15.47, 3.29, 46.92], [-3.55, 1.92, 44.89], [-3.55, 4.66, 44.89], [-1.54, 0.57, 44.89], [-13.48, 0.57, 44.89], [-15.42, 3.28, 42.89], [-13.44, 4.68, 42.88], [-1.56, 4.68, 42.88], [-3.54, 3.28, 42.87], [-15.43, 1.92, 40.88], [-15.43, 4.66, 40.88], [-13.42, 0.57, 40.88], [-1.6, 0.57, 40.88], [-3.54, 3.28, 38.88], [-1.57, 4.68, 38.87], [-13.44, 4.68, 38.87], [-15.42, 3.28, 38.86], [-3.55, 1.92, 36.86], [-3.55, 4.66, 36.86], [-1.54, 0.57, 36.86], [-13.48, 0.57, 36.86], [-15.35, 3.26, 34.97], [-13.4, 4.7, 34.77], [-1.54, 4.61, 34.97], [-3.54, 3.25, 34.86], [-15.46, 1.86, 33.01], [-15.58, 4.64, 32.95], [-13.51, 0.44, 32.54], [-1.66, 0.58, 33.06], [-14.27, 4.67, 30.6], [-0.2, 3.19, 31.1], [-7.35, 3.24, 50.94], [-5.44, 4.43, 50.46], [-7.49, 1.92, 48.91], [-7.53, 4.67, 48.94], [-5.45, 0.58, 48.82], [-9.5, 0.57, 48.95], [-11.47, 3.28, 46.9], [-9.52, 4.73, 46.92], [-5.55, 4.64, 46.86], [-7.55, 3.29, 46.92], [-11.47, 1.92, 44.89], [-11.47, 4.66, 44.89], [-9.46, 0.57, 44.89], [-5.56, 0.57, 44.89], [-7.5, 3.28, 42.89], [-5.53, 4.68, 42.88], [-9.48, 4.68, 42.88], [-11.46, 3.28, 42.87], [-7.51, 1.92, 40.88], [-7.51, 4.66, 40.88], [-5.5, 0.57, 40.88], [-9.52, 0.57, 40.88], [-11.46, 3.28, 38.88], [-9.49, 4.68, 38.87], [-5.52, 4.68, 38.87], [-7.5, 3.28, 38.86], [-11.47, 1.92, 36.86], [-11.47, 4.66, 36.86], [-9.46, 0.57, 36.86], [-5.56, 0.57, 36.86], [-7.44, 3.28, 34.91], [-5.48, 4.69, 34.82], [-9.44, 4.68, 34.87], [-11.44, 3.28, 34.84], [-7.41, 1.85, 32.97], [-7.48, 4.62, 32.85], [-5.4, 0.46, 32.69], [-9.43, 0.53, 32.86], [-5.66, 4.59, 30.69], [-7.53, 3.13, 30.96]], "largest_force_eV_per_A": 0.038}, "notes_on_the_results": {"warnings": ["Cu₃TaSe₄'s bare levels, and so the dipole, are those of its partly filled plane, and may be far from a real surface's. So may the line-up, where the crystals hardly bond."]}, "run_times": ["structure search with the learned potential PET-MAD and D3 (200 atoms): 169 s on 16 vCPUs (Intel Xeon).", "r²SCAN+rVV10 potentials and edges of a bulk crystal in our DFT code, 2 runs (6 to 8 atoms): 5 to 7 s each on 16 vCPUs (AMD EPYC).", "HSE06 band edges of a bulk crystal in our DFT code, 2 runs (6 to 8 atoms): 10 to 12 s each on 16 vCPUs (AMD EPYC).", "r²SCAN+rVV10 relaxation of a slab in our DFT code, 3 runs (80 to 200 atoms): 150 to 1,289 s each on 16 vCPUs (Intel Xeon).", "r²SCAN+rVV10 single point of a slab in our DFT code, 3 runs (80 to 200 atoms): 50 to 462 s each on 16 vCPUs (AMD EPYC, Intel Xeon)."]}